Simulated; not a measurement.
{"formula": "SrIrCl6", "space_group": "C2/c", "property": "plasma frequency and Fermi velocity", "method": {"name": "r²SCAN+rVV10", "program": "The DFT code and BoltzTraP2 26.3.1", "known_error": "In our tests on 28 metals, its plasma frequencies missed the measured ones by 13% in the median and were mostly too high, most of all in the magnets Fe and FeSn, at 1.7 and 2.6 times the measured."}, "notes": ["BoltzTraP2 interpolated the bands from 3232 irreducible k-points. The sums over the Fermi surface are at 300 K, without spin–orbit coupling. The plasma frequency is Drude's, unscreened. All electrons are taken to have one mean free path λ, which isn't calculated. Correlations that make electrons heavier are left out.", "These are the figures of the magnetic order that is given, and can change much with that order.", "The remaining notes are on the crystal's structure and ground state.", "Without a U, r²SCAN+rVV10 can turn an insulating oxide or halide with moments into a metal.", "The magnetic orders were compared without spin–orbit coupling, which is strong on Ir, and can change which is lowest.", "r²SCAN+rVV10 can give a metal moments that are too large, or that the real one lacks, and can choose the wrong order."], "caution": "The crystal's structure or ground state is in some doubt; see the notes after the results.", "values": {"plasma_frequency_eV": 0.79, "rms_fermi_velocity_1e5_m_per_s": 1.1, "resistivity_times_mean_free_path_1e-16_ohm_m2": 96.8, "lowest_plasma_frequency_eV": 0.57, "highest_plasma_frequency_eV": 0.98, "resistivity_times_mean_free_path_along_best_axis_1e-16_ohm_m2": 66.4, "resistivity_times_mean_free_path_along_worst_axis_1e-16_ohm_m2": 187, "spin_polarisation_of_current_percent": -100}, "structure": {"cell": {"a": 9.258, "b": 8.09, "c": 10.399, "beta": 94.68}, "sites": [["Sr", "4e", 0, 0.525, 0.25], ["Ir", "4c", 0.25, 0.25, 0], ["Cl", "8f", 0.0218, 0.1738, 0.9173], ["Cl", "8f", 0.1813, 0.4729, 0.503], ["Cl", "8f", 0.1857, 0.2131, 0.2117]], "relaxed_in": "r²SCAN+rVV10", "starting_structure": "a guess, made by putting other elements into another crystal's structure, and relaxing or resizing it with learned potentials"}, "ground_state": {"method": "r²SCAN+rVV10", "program": "dft", "energy_above_hull_meV_per_atom": 0, "magnetic_order": "ferromagnetic", "kind_of_order_is_decided_in_this_method": false}, "notes_on_the_results": {"notes": ["The plasma frequency is 0.98 eV at 7° from the normal to the bc plane, 0.78 along b and 0.57 at 7° from c, with a root mean square of 0.79.", "The resistivity times λ is 66.4 × 10⁻¹⁶ Ω m² at 5° from the normal to the bc plane, 94.4 along b and 187 at 5° from c, with a harmonic mean of 96.8.", "The mean plasma frequency is 0.03 eV for the majority spin and 0.79 eV for the minority spin, which add in squares. In these sums the two spins have 0.00 and 0.48 states per eV and atom. With one relaxation time, the current's spin polarisation is 100%, in favour of the minority spin.", "The remaining notes are on the crystal's structure and ground state.", "The magnetic order is undecided, since the lowest states are too close to rank with confidence."]}, "run_times": {"this_property": ["r²SCAN+rVV10 single point with band energies, 16 runs (16 atoms, 240 k-points, spin-polarised): from 47 s (bands at 67 k-points) to 3.9 min (bands at 539 k-points) on 16 vCPUs (Intel Xeon), summing to 26 min.", "BoltzTraP2, band interpolation and Boltzmann transport, 4 runs (16 atoms, 9 bands): from 4 s (424 irreducible k-points) to 8 s (1,145 irreducible k-points) on 4 vCPUs (Intel Xeon), summing to 22 s.", "BoltzTraP2, band interpolation and Boltzmann transport (16 atoms, 9 bands, 3,232 irreducible k-points): 24 s on 32 vCPUs (AMD EPYC).", "Together these used 7.1 vCPU-hours."]}}